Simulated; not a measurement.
{"formula": "Ti20Si12C", "space_group": "P2/m", "property": "plasma frequency and Fermi velocity", "method": {"name": "r²SCAN", "program": "The DFT code and BoltzTraP2 26.3.1", "known_error": "In our tests on 28 metals, its plasma frequencies missed the measured ones by 13% in the median and were mostly too high, most of all in the magnets Fe and FeSn, at 1.7 and 2.6 times the measured."}, "notes": ["BoltzTraP2 interpolated the bands from 940 irreducible k-points. The sums over the Fermi surface are at 300 K, without spin–orbit coupling. The plasma frequency is Drude's, unscreened. All electrons are taken to have one mean free path λ, which isn't calculated. Correlations that make electrons heavier are left out."], "values": {"plasma_frequency_eV": 2.17, "rms_fermi_velocity_1e5_m_per_s": 2.25, "resistivity_times_mean_free_path_1e-16_ohm_m2": 24.8, "lowest_plasma_frequency_eV": 1.66, "highest_plasma_frequency_eV": 2.88, "resistivity_times_mean_free_path_along_best_axis_1e-16_ohm_m2": 15.8, "resistivity_times_mean_free_path_along_worst_axis_1e-16_ohm_m2": 36.8}, "structure": {"cell": {"a": 5.124, "b": 12.877, "c": 7.44, "beta": 90}, "sites": [["Ti", "2i", 0, 0.3319, 0], ["Ti", "2j", 0.5, 0.3351, 0], ["Ti", "2k", 0, 0.1653, 0.5], ["Ti", "2l", 0.5, 0.1686, 0.5], ["Ti", "2m", 0.2412, 0, 0.7604], ["Ti", "2n", 0.2522, 0.5, 0.2496], ["Ti", "4o", 0.2412, 0.12, 0.121], ["Ti", "4o", 0.251, 0.3758, 0.6231], ["Si", "2m", 0.2583, 0, 0.4008], ["Si", "2n", 0.2444, 0.5, 0.8913], ["Si", "4o", 0.2483, 0.3028, 0.3024], ["Si", "4o", 0.2538, 0.1989, 0.8015], ["C", "1a", 0, 0, 0]], "relaxed_in": "r²SCAN", "starting_structure": "a guess, made by putting other elements into another crystal's structure, and relaxing or resizing it with learned potentials"}, "ground_state": {"method": "r²SCAN", "program": "dft", "energy_above_hull_meV_per_atom": 1, "magnetic_order": "none"}, "notes_on_the_results": {"notes": ["The plasma frequency is 2.88 eV along a, 1.78 along b and 1.66 along c, with a root mean square of 2.17. On their own k-mesh, these sums have 0.53 states per eV and atom at the Fermi level.", "The resistivity times λ is 15.8 × 10⁻¹⁶ Ω m² along a, 33.2 along b and 36.8 along c, with a harmonic mean of 24.8."]}, "run_times": {"this_property": ["r²SCAN single point with band energies, 8 runs (33 atoms, 96 k-points): from 38 s (bands at 52 k-points) to 2.7 min (bands at 470 k-points) on 16 vCPUs, summing to 15 min.", "BoltzTraP2, band interpolation and Boltzmann transport, 4 runs (33 atoms, 16 bands): from 3 s (52 irreducible k-points) to 6 s (940 irreducible k-points) on 4 vCPUs (Intel Xeon), summing to 16 s.", "Together these used 4.0 vCPU-hours."]}}